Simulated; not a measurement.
{"subject": "a clean grain boundary", "material": "C (diamond)", "boundary": "Σ29 (520)[001] symmetric tilt boundary", "method": "Plane-wave PAW DFT in our DFT code, at 0 K, without vibrations or spin–orbit coupling. The cell is a periodic bicrystal of 124 atoms, with two equivalent boundaries about 10 Å apart. r²SCAN relaxed its atoms (to 0.01 eV/Å, from a shaken start in place of the program's test for saddles) and its third vector, with the other two held at r²SCAN's bulk lattice. The boundary's energy is the bicrystal's excess over the perfect crystal, on the same k-points in the plane. The work of separation is the energy to part one boundary into two faces in the same repeat, so it has no plastic work and no larger reconstruction. The faces are as the cut leaves them, and may keep part of the boundary. r²SCAN relaxed the faces on a coarser mesh, and their energy is on the bicrystal's. The values in HSE06 and PBEsol are single points on r²SCAN's structures, scaled evenly to each method's own bulk volume. The bicrystal's mesh has 12 k-points (9 in HSE06), a Gaussian smearing of 0.01 eV is extrapolated to none, and the smooth cutoff's middle is 450 eV in r²SCAN, 390 eV in HSE06 and 450 eV in PBEsol. The search for lower electronic states was on for these energies.", "search": "Potentials only proposed the structures. 1,522 trials, many with annealing, varied the grains' slide and the boundary's number of atoms, in repeats of up to 2 coincidence cells. Most ran on Tersoff's and Kumagai's potentials for silicon, scaled to this lattice, and the learned potential PET-MAD ranked the best. The first two searches, which were independent, ended on the same energy. r²SCAN relaxed 3 candidates, and this is the lowest that ended soundly, or the simplest within 0.003 J/m² plus 0.7% of it. The cut is the weakest that the potential found among 135 flat and wavy ones, with the two weakest compared in r²SCAN.", "lab_check": "Our energies of semiconductors' boundaries have no lab check, as we found no usable measurement in Si or Ge.", "our_tests": "These are of samples from all our crystals. Of 62 boundaries searched again, about three times as long and from other seeds, 4 fell by 3 to 5% in energy and no other by over 1%. In 30, grains 1.7 times as thick changed the energy by 1.3% on average (at most 6.5%), and the excess volume by 0.03 Å (10% of its mean). Relaxing 13 again, with no symmetry and the program's own tolerances and test for saddles, left 12 within 0.5%, while one grain of the other transformed. On six, VASP's r²SCAN was within 3% of our DFT code's in the work of separation, and in the energy within 4%, or 0.003 J/m² for a twin of 0.02.", "doubts": ["Its work of separation is an upper bound, as a larger repeat or a further search may find a weaker cut."], "geometry": {"relation": "The upper grain is the lower one turned by 180° about the boundary's normal.", "disorientation_deg": 43.6, "lower_grain's_directions": {"x": "[001]", "y": "[2-50]"}, "r²SCAN_lattice_constants_A": [3.56, 3.56, 3.56], "in_series": ["symmetric tilt about [001], at 43.6° (the tilt angle, which is 0° on (100))"]}, "boundary_energy_J_m2": {"r²SCAN": 3.418, "HSE06": 3.473, "PBEsol": 3.256}, "work_of_separation_J_m2": {"r²SCAN": 8.13, "HSE06": 8.61, "PBEsol": 8.46}, "agreement": "The methods agree on the sign of the boundary's energy, and span 6% of r²SCAN's value. The methods agree on the sign of the work of separation, and span 6% of r²SCAN's value.", "r²SCAN_plain_faces": {"about": "r²SCAN relaxed the perfect crystal's slab, 14 Å thick or more and in its smallest repeat, at the flat cut on this plane that the potential found weakest. Where the grains' planes differ, it's the mean of their two slabs. They weren't rebuilt, and here lie well above the faces that the boundary's own cut leaves. The work to those faces is the work of that cleaving less the boundary's energy.", "work_of_cleaving_the_perfect_crystal_J_m2": 13.1, "work_of_separation_to_those_faces_J_m2": 9.69}, "r²SCAN_form": {"about": "A bond joins atoms within 1.93 Å. An atom is disturbed if its nearest shells, of twelve or more atoms, lie, as a root mean square, over a tenth of the shortest bond from their places in either grain. A hole's radius is the distance from its middle to the nearest nucleus. Counts are for one boundary.", "excess_volume_A3_per_A2": 0.11, "repeat_in_coincidence_cells": 1, "repeat's_area_A2": 34.1, "the_boundary's_plane_is": "no mirror or glide plane", "disturbed_atoms_per_nm2": 82.1, "net_bonds_missing_per_nm2": 0.0, "bonds_cut_in_separation_per_nm2": 29.3, "shortest_distances_A": {"bicrystal": {"C–C": 1.47}, "bulk": {"C–C": 1.54}}, "roomiest_hole's_radius_A": {"bicrystal": 1.69, "bulk": 1.54}}, "r²SCAN_sites": {"about": "The 12 most disturbed of the boundary's unlike sites, and then the bulk's.", "columns": ["element", "height_over_the_boundary_A", "in_each_repeat", "bonds", "shortest_bond_A", "mean_bond_A", "voronoi_volume_A3", "bader_charge_e"], "rows": [["C", -0.57, 1, 4, 1.5, 1.55, 5.9, -0.03], ["C", 0.23, 1, 4, 1.47, 1.54, 5.7, -0.03], ["C", -0.02, 1, 4, 1.54, 1.59, 6.2, -0.03], ["C", -0.91, 1, 4, 1.5, 1.56, 5.9, -0.02], ["C", 0.37, 1, 4, 1.56, 1.59, 6.2, -0.02], ["C", -0.24, 1, 4, 1.47, 1.54, 5.6, -0.02], ["C", 0.79, 1, 4, 1.48, 1.53, 5.6, -0.01], ["C", -0.45, 1, 4, 1.52, 1.59, 6.3, -0.02], ["C", 1.0, 1, 4, 1.52, 1.54, 5.8, -0.02], ["C", -1.57, 1, 4, 1.49, 1.53, 5.6, -0.02], ["C", 1.07, 1, 4, 1.48, 1.57, 6.0, 0.01], ["C", -0.96, 1, 4, 1.47, 1.49, 5.2, 0.04], ["C", "bulk", null, 4, 1.54, 1.54, 5.6, 0.0]]}, "band_edges_eV": {"about": "The bicrystal's levels are of its sampled k-points alone, which can miss their extremes by tenths of an eV, and a level within about 0.05 eV of an edge can't be told from it. The grains' edges are the perfect crystal's, aligned by the potentials at the atoms in their middles, and where the grains differ, the edge nearer to midgap is taken, and their offset alone narrows the cell's gap. A level beyond its edge, or a gap wider than the crystal's, comes from that sampling or the thin grains, and means only that no level was found in the gap there.", "r²SCAN": {"gap": 4.03, "the_perfect_crystal's_gap": 4.36, "highest_filled_level_over_the_valence_edge": -0.3, "lowest_empty_level_over_the_conduction_edge": -0.64}, "HSE06": {"gap": 5.05, "the_perfect_crystal's_gap": 5.36, "highest_filled_level_over_the_valence_edge": -0.31, "lowest_empty_level_over_the_conduction_edge": -0.62}, "PBEsol": {"gap": 3.72, "the_perfect_crystal's_gap": 4.04, "highest_filled_level_over_the_valence_edge": -0.29, "lowest_empty_level_over_the_conduction_edge": -0.61}}, "r²SCAN_other_forms": [{"repeat_in_coincidence_cells": 1, "boundary_energy_J_m2": 3.657, "excess_volume_A3_per_A2": 0.07}, {"repeat_in_coincidence_cells": 1, "boundary_energy_J_m2": 3.918, "excess_volume_A3_per_A2": 0.14}], "r²SCAN_structure": {"about": "The relaxed bicrystal, in Cartesian Å. One boundary lies at z = 10.36, and the other at about 0.", "cell": [[3.56, 0.0, 0.0], [-1.78, 9.586, 0.0], [0.0, 0.0, 20.714]], "atoms": ["C 0.04 3.78 0.23", "C 0.61 0.53 0.35", "C 1.84 7.77 0.37", "C 1.54 1.74 0.79", "C 2.40 4.66 0.79", "C 0.67 8.60 1.00", "C -0.31 5.85 1.07", "C 0.70 2.96 1.32", "C 3.29 0.18 1.51", "C -1.10 7.00 1.58", "C 1.59 4.10 1.90", "C 2.44 1.33 1.97", "C -0.19 8.09 2.16", "C 0.67 5.31 2.28", "C -0.22 2.48 2.47", "C -1.11 9.26 2.65", "C 1.55 6.47 2.75", "C 2.46 3.63 3.02", "C 1.55 0.84 3.14", "C 0.68 7.61 3.29", "C -0.22 4.80 3.46", "C 0.67 1.98 3.65", "C 1.57 8.77 3.80", "C 2.45 5.96 3.93", "C 1.56 3.13 4.16", "C 2.45 0.34 4.30", "C -0.22 7.11 4.43", "C 0.67 4.30 4.63", "C -0.22 1.49 4.82", "C -1.10 8.28 4.93", "C 1.56 5.45 5.09", "C 2.45 2.64 5.33", "C -0.21 9.44 5.45", "C 0.67 6.62 5.57", "C -0.22 3.79 5.80", "C 0.68 1.00 6.00", "C 1.57 7.79 6.06", "C 2.44 4.95 6.25", "C 1.56 2.14 6.52", "C 0.69 8.95 6.59", "C -0.23 6.12 6.69", "C 0.66 3.29 6.99", "C -1.11 7.28 7.19", "C 3.35 0.50 7.19", "C 1.54 4.45 7.42", "C -0.17 8.46 7.70", "C 2.45 1.65 7.73", "C 0.65 5.62 7.81", "C -0.25 2.83 8.22", "C 1.52 6.74 8.28", "C -1.06 9.56 8.35", "C 2.41 4.01 8.64", "C 0.69 7.88 8.79", "C 1.57 1.16 8.94", "C -0.23 5.22 8.94", "C -1.14 6.35 9.40", "C 0.63 2.38 9.44", "C 1.88 8.65 9.45", "C -0.45 7.62 9.79", "C 1.43 3.61 9.91", "C 0.56 4.84 10.12", "C 2.25 0.79 10.33", "C 1.74 5.80 10.58", "C 1.17 9.05 10.71", "C -0.06 1.81 10.72", "C 0.24 7.84 11.14", "C -0.62 4.93 11.15", "C 1.11 0.99 11.36", "C 2.09 3.73 11.42", "C 1.08 6.63 11.68", "C -1.51 9.41 11.86", "C 2.88 2.59 11.94", "C 0.19 5.48 12.26", "C -0.66 8.26 12.33", "C 1.97 1.50 12.52", "C 1.11 4.28 12.63", "C 2.00 7.11 12.83", "C 2.89 0.33 13.00", "C 0.23 3.12 13.11", "C -0.68 5.96 13.38", "C 0.23 8.75 13.50", "C 1.10 1.98 13.65", "C 2.00 4.78 13.82", "C 1.11 7.60 14.01", "C 0.21 0.82 14.15", "C -0.67 3.63 14.29", "C 0.22 6.46 14.52", "C -0.67 9.24 14.66", "C 2.00 2.47 14.79", "C 1.11 5.29 14.98", "C 2.00 8.09 15.18", "C 2.88 1.31 15.29", "C 0.22 4.13 15.45", "C -0.67 6.95 15.69", "C 1.99 0.14 15.81", "C 1.11 2.97 15.92", "C 2.00 5.79 16.16", "C 1.10 8.59 16.36", "C 0.21 1.80 16.42", "C -0.66 4.64 16.61", "C 0.22 7.45 16.88", "C 1.09 0.64 16.94", "C 2.01 3.47 17.05", "C 1.12 6.29 17.35", "C 2.89 2.30 17.54", "C -1.57 9.09 17.55", "C 0.24 5.14 17.78", "C 1.95 1.13 18.05", "C -0.67 7.94 18.09", "C 1.13 3.97 18.16", "C 2.03 6.76 18.57", "C 0.26 2.85 18.64", "C 2.84 0.02 18.71", "C -0.63 5.58 19.00", "C 1.09 1.71 19.14", "C 0.21 8.43 19.29", "C 2.01 4.37 19.30", "C 2.92 3.24 19.75", "C 1.15 7.21 19.80", "C -0.10 0.94 19.81", "C 2.23 1.97 20.14", "C 0.35 5.98 20.27", "C 1.22 4.75 20.47", "C -0.47 8.79 20.69"]}, "notes_on_the_results": {"doubts": ["In r²SCAN, HSE06 and PBEsol the cleaved cell is spin-polarised."]}, "run_times": ["search for the boundary's low forms, on Tersoff's potential for silicon (in LAMMPS) and the learned potential PET-MAD: 1,359 s on 16 vCPUs (AMD EPYC).", "search for the boundary's low forms, on Kumagai's potential for silicon (in LAMMPS) and the learned potential PET-MAD: 1,323 s on 16 vCPUs (AMD EPYC).", "r²SCAN relaxation of the bulk, in our DFT code (2 atoms): 4 s on 16 vCPUs (AMD EPYC).", "r²SCAN relaxation of one form of the boundary, with single points of it and of the perfect crystal, in our DFT code, 3 runs (124 atoms): 43 to 94 s each on 16 vCPUs (Intel Xeon).", "r²SCAN single points of the bicrystal and the perfect crystal, in our DFT code, 3 runs (124 atoms): 49 to 170 s each on 16 vCPUs (Intel Xeon).", "search for the weakest cut, on the learned potential PET-MAD (124 atoms): 148 s on 16 vCPUs (AMD EPYC).", "r²SCAN relaxation and single point of the cleaved cell, in our DFT code, 3 runs (86 to 124 atoms): 200 to 1,002 s each on 16 vCPUs (AMD EPYC, Intel Xeon).", "HSE06 relaxation of the bulk, in our DFT code (2 atoms): 16 s on 16 vCPUs (AMD EPYC).", "HSE06 single points of the bicrystal and the perfect crystal, in our DFT code (124 atoms): 28 s on one H100.", "HSE06 single point of the cleaved cell, in our DFT code (124 atoms): 72 s on one H100.", "PBEsol relaxation of the bulk, in our DFT code (2 atoms): 5 s on 16 vCPUs (AMD EPYC).", "PBEsol single points of the bicrystal and the perfect crystal, in our DFT code (124 atoms): 63 s on 16 vCPUs (AMD EPYC).", "PBEsol single point of the cleaved cell, in our DFT code (124 atoms): 705 s on 16 vCPUs (Intel Xeon).", "search for the perfect crystal's weakest flat cut, on the learned potential PET-MAD (86 atoms): 59 s on 8 vCPUs (AMD EPYC)."]}